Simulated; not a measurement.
{"title": "Diffusion of V through IrO₂, as an interstitial", "series": ["Guests in IrO₂, between the sites", "V in conducting borides, oxides and phosphides, between the sites"], "method": "Plane-wave PAW DFT in our DFT code, in a neutral periodic cell of the ideal crystal, of fixed size, at 0 K, with no zero-point energy or spin–orbit coupling. The learned potential PET-MAD-S 1.6 proposed starting structures, and gives none of the values. r²SCAN relaxed them with quicker settings: a 2×2×2 k-mesh, a smearing of 0.2 eV, coarser grids, larger cores for a host's late metals, and plane waves that fade out around 390 eV. r²SCAN's energies are single points at those structures, on a 5×5×5 mesh (interpolated from a coarser one) with that cutoff at 570 eV and a search for lower electronic and magnetic states, and are extrapolated from a smearing of 0.1 eV to none. PBEsol, RPBE and optB86b-vdW gave single points on the coarse mesh, with spin only where r²SCAN has moments and with those structures stretched to each one's own lattice, and take r²SCAN's correction for the mesh.", "search": "The potential found 12 forms and tried 49 paths between them. r²SCAN then made 13 relaxations, screened the saddles that could matter by single points, and made 13 climbing-image elastic bands, from bent starts. No saddle's vibrations were calculated. The search lets the guest push out a host atom that stays near, but adds no other defect to the ideal crystal. This is diffusion through the perfect lattice, while in a real film grain boundaries are often much faster.", "definitions": "The migration barrier is the highest saddle of the lowest path found on which the guest can travel without end, over the defect's lowest form. The highest saddle over the guest's own element is the solution energy plus the barrier. The guest comes from body-centred cubic V. A relaxation volume is by how much the defect would swell the crystal at a fixed shape (which the bulk modulus also assumes), and directions are on the conventional cell's three axes.", "known_errors": "Interstitials' barriers in compounds haven't been checked against measurements. In tests, a final mesh 1.6 times as dense moved 9 barriers by 0.01 eV on average (0.4% of their size, and 0.03 eV at most), and 21 vacancies' formation energies by 0.03 eV on average (1.4% of their size, and 0.13 eV at most). Cells of twice the size moved 14 barriers by 0.09 eV on average (3.0% of their size, and 0.39 eV at most), and 12 vacancies' formation energies by 0.07 eV on average (2.3% of their size, and 0.29 eV at most). VASP in our DFT code's place moved 7 barriers by 0.01 eV on average (0.3% of their size, and 0.02 eV at most), and 4 vacancies' formation energies by 0.01 eV on average (0.3% of their size, and 0.02 eV at most). The search can miss a lower path or form. Of 53 routes that a test searched again, twice as hard and with other potentials, 4 ended with a saddle or a resting form over 0.1 eV lower, and 2 with one that much higher, by up to 23% of the barrier. ", "host": {"name": "IrO₂", "structure": "rutile", "space_group": "P4_2/mnm (136)", "r²SCAN lattice constants, Å": [4.488, 4.488, 3.161], "r²SCAN bulk modulus, GPa": 305, "supercell": "144 sites, at least 12.69 Å from their images", "formation energy, eV per atom": {"r²SCAN": -0.95, "PBEsol": -0.88, "RPBE": -0.61, "optB86b-vdW": -0.95}, "r²SCAN mean Bader charges, e": {"Ir": 1.86, "O": -0.93}, "r²SCAN chemical potentials, in eV from the pure elements'": {"Ir-rich": {"Ir": 0.0, "O": -1.43}, "O-rich": {"Ir": -2.86, "O": 0.0}}}, "values": {"migration barrier, eV": {"r²SCAN": 0.13, "PBEsol": 0.2, "RPBE": 0.23, "optB86b-vdW": 0.18}, "solution energy, eV": {"r²SCAN": -0.72, "PBEsol": 0.12, "RPBE": -0.03, "optB86b-vdW": -0.08}, "highest saddle over the guest's own element, eV": {"r²SCAN": -0.58, "PBEsol": 0.32, "RPBE": 0.2, "optB86b-vdW": 0.1}, "directions": "That barrier is for travel along [0 0 1] or any equivalent.", "migration barrier in all three dimensions, eV": {"r²SCAN": 1.84, "PBEsol": 1.51, "RPBE": 1.41, "optB86b-vdW": 1.48}, "agreement": "r²SCAN, PBEsol, RPBE and optB86b-vdW put the migration barrier from 0.13 to 0.23 eV, a spread of 77% of r²SCAN's value."}, "rates": {"about": "Each is log₁₀ of a rate in s⁻¹, as ν exp(−E/kT) with that functional's energy. ν is 3.3 THz, the frequency in a sine-shaped well of the limiting hop's r²SCAN height, length and mass. That leaves out the entropy and the number of equivalent hops, which can add two or more decades, and an error of 0.1 eV is 0.75 decades at 400 °C. Where the barrier is under a few kT, this law doesn't hold.", "one interstitial's passages over the highest saddle": {"100 °C": {"r²SCAN": 10.7, "PBEsol": 9.9, "RPBE": 9.4, "optB86b-vdW": 10.1}, "400 °C": {"r²SCAN": 11.5, "PBEsol": 11.0, "RPBE": 10.8, "optB86b-vdW": 11.2}, "800 °C": {"r²SCAN": 11.9, "PBEsol": 11.6, "RPBE": 11.4, "optB86b-vdW": 11.7}}}, "the lowest form, in r²SCAN": {"form": "The guest lies off the sites, 1.72 Å from the nearest.", "guest's nearest atoms' distances, Å": {"O": [1.89, 1.89, 1.94, 1.94], "Ir": [2.45, 2.45]}, "guest's Bader charge, e": 1.75, "guest's Bader volume, Å³": 7.5, "guest's moment, μB": 1.05, "relaxation volume, Å³": 12.3, "atoms around the guest (x y z from it, Å)": "O 0.99 1.50 -0.58; O -0.99 -1.50 -0.58; O -1.38 0.85 1.06; O 1.38 -0.85 1.06; Ir -2.38 0.02 -0.57; Ir 2.38 -0.02 -0.57; Ir 0.04 2.33 1.05; Ir -0.04 -2.33 1.05; O -1.39 0.86 -2.13; O 1.39 -0.86 -2.13; O -0.89 -1.42 2.63; O 0.89 1.42 2.63; Ir 0.00 -2.29 -2.17; Ir 0.00 2.29 -2.17; O -0.84 3.14 -0.56; O 0.85 -3.14 -0.56; O -3.17 -0.85 1.05; O 3.17 0.85 1.05; Ir -2.28 -0.01 2.64; Ir 2.28 0.01 2.64"}, "the highest saddle, in r²SCAN": {"on a hop in which": "the guest moves 1.1 Å", "guest's nearest atoms' distances, Å": {"O": [1.93, 1.93, 2.13, 2.13, 2.13, 2.13], "Ir": [2.43, 2.43]}, "guest's Bader charge, e": 1.77, "guest's Bader volume, Å³": 7.3, "guest's moment, μB": 1.29, "relaxation volume, Å³": 10.4, "atoms around the guest (x y z from it, Å)": "O -1.10 1.59 0.00; O 1.10 -1.59 0.00; O 1.29 0.75 -1.53; O -1.29 -0.75 -1.53; O 1.29 0.75 1.53; O -1.29 -0.75 1.53; Ir 2.43 -0.02 0.00; Ir -2.43 0.02 0.00; Ir -0.04 2.30 -1.59; Ir -0.04 2.30 1.60; Ir 0.04 -2.30 -1.59; Ir 0.04 -2.30 1.60; O 0.84 3.12 0.00; O -0.84 -3.12 0.00"}, "path": {"about": "Energies here are r²SCAN's with the quicker settings, over form A, which is the lowest with the final ones. These hops can be repeated without end, and each round advances the guest by 1.58 Å along [0 0 1] on average.", "forms": {"A": {"energy, eV": 0.0, "form": "The guest lies off the sites, 1.72 Å from the nearest."}}, "hops": [{"from": "A", "to": "A", "in which": "the guest moves 1.1 Å", "top, eV": 0.13}, {"from": "A", "to": "A", "in which": "the guest moves 0.48 Å", "top, eV": 0.02}]}, "run_times": ["r²SCAN relaxation of the perfect supercell, in our DFT code (144 atoms): 59 s on 16 vCPUs (AMD EPYC).", "r²SCAN single points at the full cutoff, on the fine mesh with a search for lower electronic states, and on the coarse mesh, in our DFT code (144 atoms): 539 s on 32 vCPUs (AMD EPYC).", "single points in PBEsol, RPBE, optB86b-vdW, in our DFT code (144 atoms): 159 s on 8 vCPUs (AMD EPYC).", "relaxations of a reference crystal or molecule in each functional, in our DFT code, 8 runs (1 to 6 atoms): 5 to 46 s each on 8 vCPUs (AMD EPYC, AMD EPYC 9755).", "a search for forms and paths with the learned potential PET-MAD-S 1.6, which only proposes structures (145 atoms): 9,058 s on 8 vCPUs (AMD EPYC).", "a stretch of the search for the lowest path, which is many r²SCAN relaxations and elastic bands, in our DFT code (145 atoms): 933 s on one H100.", "r²SCAN single points at the full cutoff, on the fine mesh with a search for lower electronic states, and on the coarse mesh, in our DFT code, 4 runs (145 atoms): 47 to 58 s each on one H100.", "single points in PBEsol, RPBE, optB86b-vdW, in our DFT code (145 atoms): 123 s on one H100."]}